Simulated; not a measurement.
{"formula": "SrCuGa3", "space_group": "I4mm", "property": "plasma frequency and Fermi velocity", "method": {"name": "r²SCAN", "program": "The DFT code and BoltzTraP2 26.3.1", "known_error": "In our tests on 28 metals, its plasma frequencies missed the measured ones by 13% in the median and were mostly too high, most of all in the magnets Fe and FeSn, at 1.7 and 2.6 times the measured."}, "notes": ["BoltzTraP2 interpolated the bands from 187 irreducible k-points. The sums over the Fermi surface are at 300 K, without spin–orbit coupling. The plasma frequency is Drude's, unscreened. All electrons are taken to have one mean free path λ, which isn't calculated. Correlations that make electrons heavier are left out."], "structure": {"cell": {"a": 4.254, "c": 10.81}, "sites": [["Sr", "2a", 0, 0, 0], ["Cu", "2a", 0, 0, 0.3776], ["Ga", "2a", 0, 0, 0.6074], ["Ga", "4b", 0, 0.5, 0.256]], "relaxed_in": "r²SCAN", "starting_structure": "a guess, made by putting other elements into a known structure and scaling its cell"}, "values": {"plasma_frequency_eV": 6.11, "rms_fermi_velocity_1e5_m_per_s": 9.26, "resistivity_times_mean_free_path_1e-16_ohm_m2": 12.4, "lowest_plasma_frequency_eV": 5.6, "highest_plasma_frequency_eV": 6.34, "resistivity_times_mean_free_path_along_best_axis_1e-16_ohm_m2": 11.3, "resistivity_times_mean_free_path_along_worst_axis_1e-16_ohm_m2": 15.4}, "ground_state": {"method": "r²SCAN", "program": "dft", "energy_above_hull_meV_per_atom": 6, "magnetic_order": "none"}, "notes_on_the_results": {"notes": ["The plasma frequency is 6.34 eV in the ab plane and 5.60 along c, with a root mean square of 6.11. On their own k-mesh, these sums have 0.33 states per eV and atom at the Fermi level.", "The resistivity times λ is 11.3 × 10⁻¹⁶ Ω m² in the ab plane and 15.4 along c, with a harmonic mean of 12.4."]}, "run_times": {"this_property": ["r²SCAN single point with band energies, 3 runs (5 atoms, 512 k-points): from 19 s (bands at 89 k-points) to 55 s (bands at 320 k-points) on 4 vCPUs (Intel Xeon), summing to 1.8 min.", "BoltzTraP2, band interpolation and Boltzmann transport, 2 runs (5 atoms, 3 bands): 7 s (89 irreducible k-points) and 9 s (187 irreducible k-points) on 4 vCPUs (AMD EPYC).", "Together these used 8.4 vCPU-minutes."]}}